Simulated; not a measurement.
{"formula": "La2GeO4(CO3)", "space_group": "P-1", "property": "lattice thermal conductivity", "of": {"temperature_K": 300}, "method": {"name": "the phonons' Boltzmann equation with three-phonon, four-phonon and isotope scattering, and wave-like tunnelling between branches, on forces from r²SCAN", "program": "The DFT code, phono3py 4.13 and FourPhonon 1.3, with our own scripts for the force constants", "known_error": "In our test of r²SCAN near 300 K on 44 crystals that are bonded in three dimensions, it lay typically 13% above single crystals' measured values and 50% above polycrystals', and one in ten was off by a factor of 2."}, "notes": ["The crystal is taken as perfectly ordered, and any mixing of its elements on one kind of site, as in a solid solution, would usually lower the conductivity, and greatly if their masses differ widely.", "The conductivity is a mean over directions, for the perfect lattice as it is at 0 K, whether or not that survives to this temperature.", "The force constants were fitted to the forces in 142 randomly displaced supercells, with Born charges found by perturbation theory with r²SCAN.", "The strongest bonds set the cubic forces' share, which says little of a loosely held atom.", "The carriers' medians are weighted by the heat that each mode carries, and that of the free path needn't be the product of the other two. These medians follow whichever modes still carry the heat, so more scattering can raise them.", "Branches are counted from the lowest at each wavevector.", "The phonons' mesh has 343 wavevectors, and a listed mode's share of the heat is that of all its equivalent wavevectors together. The modes nearest Γ also stand for the longer waves that the mesh misses, so their shares, and those of the lowest frequencies, depend on the mesh.", "Tunnelling between branches is in the conductivity, and is left out of the shares of the heat and of the medians.", "An element's sites are numbered in the order in which the structure lists them.", "Wavevectors q are in the reciprocal axes of the conventional cell.", "The remaining notes are on the crystal's structure and ground state.", "The gap in r²SCAN is typically 20 to 30% too narrow, by our tests."], "structure": {"cell": {"a": 6.822, "b": 6.882, "c": 7.107, "alpha": 94.92, "beta": 117.62, "gamma": 90.9}, "sites": [["La", "2i", 0.2105, 0.3665, 0.2922], ["La", "2i", 0.2482, 0.1002, 0.7917], ["Ge", "2i", 0.255, 0.8537, 0.273], ["C", "2i", 0.3225, 0.5961, 0.7697], ["O", "2i", 0.0046, 0.719, 0.0929], ["O", "2i", 0.1589, 0.0323, 0.4018], ["O", "2i", 0.1871, 0.7268, 0.7593], ["O", "2i", 0.2394, 0.4258, 0.665], ["O", "2i", 0.3815, 0.9802, 0.1516], ["O", "2i", 0.4113, 0.6836, 0.4388], ["O", "2i", 0.468, 0.3691, 0.1211]], "relaxed_in": "r²SCAN", "starting_structure": "a guess, made by putting other elements into another crystal's structure, and relaxing or resizing it with learned potentials"}, "values": {"conductivity_W_per_m_K": 2.3, "conductivity_by_axis_W_per_m_K": {"a": 2.5, "b": 2.2, "c": 2.2}, "principal_conductivities_W_per_m_K": [1.9, 2.4, 2.6], "isotopically_pure_conductivity_W_per_m_K": 2.3, "conductivity_in_100_nm_grains_W_per_m_K": 1.9, "conductivity_by_axis_within_one_100_nm_grain_W_per_m_K": {"a": 2.0, "b": 1.8, "c": 1.7}, "frequency_below_which_heat_is_carried_in_100_nm_grains_cm-1": {"50%": 62, "90%": 235}, "percent_of_heat_by_the_lowest_three_branches_in_100_nm_grains": 59, "lattice_thermal_diffusivity_mm2_per_s": 1.0, "isochoric_heat_capacity_MJ_per_m3_K": 2.21, "heat_carriers": {"median_free_path_nm": 16, "median_speed_km_per_s": 2.4, "median_lifetime_ps": 6.0, "percent_of_heat_capacity_that_carries_half_the_heat": 0.86}, "frequency_below_which_heat_is_carried_cm-1": {"50%": 49, "90%": 191}, "percent_of_heat_by_frequency_cm-1": {"0 to 50": 51, "50 to 100": 26, "100 to 150": 10, "150 to 200": 4, "200 to 250": 2, "250 to 300": 1, "300 to 350": 1, "over 350": 5}, "percent_of_heat_by_branch": {"1": 25, "2": 30, "3": 12, "4": 3, "5": 3, "6": 3, "7 to 66": 23}, "modes_that_carry_the_most_heat": [{"branch": 2, "at": "q = (0, 0, 1/7)", "equivalent_wavevectors": 2, "frequency_cm-1": 23, "speed_km_per_s": 3.0, "lifetime_ps": 40, "percent_of_heat": 2.7}, {"branch": 1, "at": "q = (0, 1/7, 0)", "equivalent_wavevectors": 2, "frequency_cm-1": 16, "speed_km_per_s": 2.4, "lifetime_ps": 60, "percent_of_heat": 2.6}, {"branch": 2, "at": "q = (1/7, 0, 0)", "equivalent_wavevectors": 2, "frequency_cm-1": 24, "speed_km_per_s": 3.2, "lifetime_ps": 28, "percent_of_heat": 2.3}, {"branch": 1, "at": "q = (1/7, 0, −1/7)", "equivalent_wavevectors": 2, "frequency_cm-1": 19, "speed_km_per_s": 2.4, "lifetime_ps": 48, "percent_of_heat": 2.2}, {"branch": 2, "at": "q = (1/7, 0, −1/7)", "equivalent_wavevectors": 2, "frequency_cm-1": 26, "speed_km_per_s": 3.2, "lifetime_ps": 25, "percent_of_heat": 2.1}, {"branch": 3, "at": "q = (0, 0, 1/7)", "equivalent_wavevectors": 2, "frequency_cm-1": 42, "speed_km_per_s": 5.1, "lifetime_ps": 9.8, "percent_of_heat": 2.0}, {"branch": 1, "at": "q = (1/7, 0, 0)", "equivalent_wavevectors": 2, "frequency_cm-1": 21, "speed_km_per_s": 2.7, "lifetime_ps": 34, "percent_of_heat": 1.9}, {"branch": 3, "at": "q = (0, 1/7, 0)", "equivalent_wavevectors": 2, "frequency_cm-1": 39, "speed_km_per_s": 5.2, "lifetime_ps": 8.9, "percent_of_heat": 1.8}], "heat_capacity_weighted_anharmonic_linewidth_percent_of_frequency": 2.6, "cubic_forces_at_classical_thermal_displacements_percent_of_harmonic": 14, "four_phonon_percent_of_heat_carrying_phonons_scattering": 12, "tunnelling_percent_of_conductivity": 16}, "ground_state": {"method": "r²SCAN", "program": "dft", "energy_above_hull_meV_per_atom": 0, "magnetic_order": "none"}, "notes_on_the_results": {"notes": ["The direction of the lowest principal value lies 42° from b.", "The conductivity would be 12% higher without four-phonon scattering, and unchanged in the relaxation-time approximation.", "Our own correction for the longest sound waves, which phono3py's mesh samples poorly, gives 13% of the conductivity.", "The grains' walls are taken to scatter every phonon. The conductivity in grains includes 0.36 W/(m K) of tunnelling, which was calculated again with the walls' scattering added to the modes' widths. The values by axis within one grain include tunnelling.", "Tunnelling isn't calculated again for the mean values without four-phonon scattering and with one isotope of each element, but is held at 0.36 W/(m K).", "By the fitted force constants, the lowest optical mode at Γ is 63 cm⁻¹, with 69% of its kinetic energy on La (45% on La1 and 24% on La2) and 25% on O (10% on O5); and the lowest mode of the waves that double the cell, at q = (0, 0, 1/2), is 45 cm⁻¹, with 71% of its kinetic energy on La (69% on La1) and 21% on O. A mode can be low because its atoms are heavy, so these shares needn't show which atom is held most loosely.", "A separate calculation of its harmonic spectrum, by frozen waves, found no imaginary mode at its own wavevectors."]}, "run_times": {"this_property": ["Drawing of randomly displaced supercells: 4 s on 4 vCPUs (AMD EPYC).", "r²SCAN single point, 118 runs: from 7 s (88 atoms, 4 k-points) to 36 s (110 atoms, 2×2×2 k-mesh) on 16 vCPUs, summing to 30 min.", "r²SCAN single point, 28 runs (66 atoms, 4 k-points): 29 to 32 s each on 4 vCPUs (AMD EPYC), summing to 14 min.", "r²SCAN DFPT permittivity and Born charges with their ground state (22 atoms, 36 k-points, further k-points of its own for the field's response): 21 s on 16 vCPUs (AMD EPYC).", "phono3py and FourPhonon, phonon Boltzmann transport with three-phonon scattering and randomly sampled four-phonon processes, after a fit of force constants to given forces (22 atoms, 343 three-phonon q-points): 24 min on 16 vCPUs (AMD EPYC).", "Together these used 16 vCPU-hours."]}}